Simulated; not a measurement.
{"property": "local vibrational modes of a defect", "host": "wurtzite AlN", "formula": "AlN", "defect": "C on a site of N paired with Li on a site of Al", "symbol": "C_N–Li_Al", "charge": "-2", "space_group_of_the_host": "P6_3mc", "series": ["Local modes of C on a site of N paired with another defect, in wurtzite AlN", "Local modes of C_N–Li_Al in wurtzite AlN, by charge", "Local modes of C_N–Li_Al(-2) across hosts"], "method": "Every value is calculated by DFT, and not measured, in the plane-wave PAW program VASP 6.6.1, and is in the meta-GGA r²SCAN unless it's under another method's name. The cell has 72 sites, on the lattice of r²SCAN in our DFT code, with one mean-value k-point, a cutoff of 500 eV and the PAW files Al, C_GW_new, Li_sv_GW and N_GW_new. Its charge has a uniform background, and its forces no correction for that. Each run began with a rough one in PBEsol, from neutral atoms, whose mismatch in charge can set off a BRMIX warning there. The form and spin that it starts from were the lowest at this charge in HSE06, in a search of many sites, shapes and spins in our DFT code, on an earlier build, in which this charge is stable for some Fermi levels. That leaves out states whose carrier spreads into the host's bands. Such a search misses a lower form in about 4% of cases. r²SCAN relaxed that start, and moved each light atom (C#1 and Li#2) by ±0.02 Å along three axes. The other force constants began as the perfect supercell's in r²SCAN, with guessed springs for new bonds. Those that a local mode needs were then calculated, by further moves along it, until at least 95% of it lay along calculated moves. That analysis is by our own code. To compare methods, the screened hybrid HSE06 and the GGAs PBEsol and RPBE were each set to relax the defect in that cell, and to move it there along the highest of those modes, up to three (only the highest of a degenerate set), allowing for a small change in their shape. All keep that one lattice. Each method's own would change its values. There is no dispersion term, spin–orbit coupling, temperature or zero-point expansion of the lattice.", "lab_check": "For modes of heavier atoms, r²SCAN passed a check against 45 measured lines in semiconductors, with none in an oxide. It found no mode for one. Its harmonic values of the rest were 2.0% off on average and 9% at worst, and its changes between defects in one host were 8% off, with the right sign in 269 of the 270 that were over 3%. HSE06 was about 2% off, and PBEsol and RPBE 3 to 4% too low. Over both H and heavier atoms, 45 isotope shifts were 4.6% off. Most of the measured lines were read in abstracts, reviews and tables, and no mode in a gap of the host's bands was among them.", "known_error": "In 95 defects in oxides, nitrides and other crystals with wide gaps, a cell of about twice this size changed local modes by 0.5% on average and 2.6% at most, but for one that relaxed otherwise. A 2×2×2 k-mesh changed those of about 120 defects by 0.2% on average and 3% at most. Harder PAW files at 950 eV changed 115 defects' modes by 0.5% on average and 7% at most. Moving every atom changed three defects' by at most 0.2%. A mode near a band's edge can count as local in one cell and not in another, and one can be missed if it's weakly localised, above all in a gap, or if it lies mostly on a displaced neighbour. Under 1,000 cm⁻¹ HSE06's values, which come from its forces, are now and then rough. ", "definitions": "A local mode here lies outside the perfect crystal's phonon bands (over 1% above their top, or in a gap and 2.5% clear of them), and has at least 30% of its kinetic energy on the light atoms and their neighbours. The defect's other atoms may have modes of their own, which are given apart, and only where they were calculated and lie over 2% above the bands. The point group is that of the atoms within about 3 Å of the defect, to 0.05 Å. Modes that it makes degenerate are given as one, at their mean, since the cell's shape and its k-points can split them, and can lower the point group too. Wavenumbers are harmonic unless they're called anharmonic, and are for each element's commonest isotope. Whether a mode shows in infrared absorption or Raman scattering isn't calculated. A light atom's force constants and own wavenumbers are with every other atom held, along its three principal axes, and aren't lines of a spectrum. Its quartiles are those of the wavenumbers among which its kinetic energy along that axis is shared once all atoms move. Inside the host's bands these are rough, since they rest mostly on the perfect crystal's force constants, and are no sharp lines. A small v is a vacancy.", "structure_in_r²SCAN": {"shape": "One C lies on a 4-fold site of N, with 3 Al at 1.89 Å and 1 Li at 2.18 Å. One Li lies on a 4-fold site of Al, with 3 N at 1.99 to 2.00 Å and 1 C at 2.18 Å. Those two atoms are 2.18 Å apart.", "point_group": "C3v", "atoms_Å": {"C#1": "0.000 0.000 0.000", "Li#2": "0.003 0.004 -2.183", "Al#3": "-1.603 0.919 0.409", "Al#4": "0.004 -1.848 0.406", "Al#5": "1.603 0.922 0.404", "N#6": "-1.669 0.960 -2.695", "N#7": "0.004 -1.925 -2.692", "N#8": "1.677 0.966 -2.696", "Al#9": "-1.529 -2.685 -2.070", "N#10": "0.005 0.000 -5.168"}, "largest_force_left_eV/Å": 0.009}, "electrons_in_r²SCAN": {"net_spin_μB": 1, "moments_in_the_atoms'_spheres_μB": {"C#1": 0.4}, "least_gap_within_one_spin_at_the_k_point_eV": 2.2, "energies_of_other_net_spins_above_it_unrelaxed_eV": {"3 μB": 5.11}}, "top_of_the_host's_phonon_bands_in_r²SCAN": "898 cm⁻¹, from the force constants of a perfect cell of 160 sites. Those lack the long-range field of the longest longitudinal optical waves, which may lie higher, or in a gap. Without that field a gap among the optical bands can also close, and a mode in it then isn't listed.", "local_modes": [{"r²SCAN_wavenumber_cm⁻¹": 594, "degeneracy": 1, "lies": "in the gap between the host's phonon bands, from 577 to 623 cm⁻¹", "motion": "It's mostly a motion of other atoms, with under a tenth of its kinetic energy on C#1 and Li#2.", "shares_of_its_kinetic_energy": {"N#10": 0.16, "N#7": 0.13, "Al#9": 0.07, "N#8": 0.06, "C#1": 0.03, "N#6": 0.03}, "moves_for_a_longest_of_1": {"C#1": "-0.02 0.03 0.49", "Li#2": "-0.05 0.12 0.21", "Al#3": "0.09 -0.14 -0.12", "Al#4": "-0.01 0.18 -0.17", "Al#5": "-0.09 -0.15 -0.14", "N#6": "-0.28 0.25 -0.19", "N#7": "-0.09 -0.79 -0.45", "N#8": "0.47 0.22 -0.27", "Al#9": "0.28 0.33 -0.19", "N#10": "0.03 -0.05 1.00"}, "changes_of_bonds_with_those_moves": {"C#1–Al#4": -0.28, "C#1–Al#3": -0.31, "C#1–Al#5": -0.28, "C#1–Li#2": 0.28, "Li#2–N#6": 0.35, "Li#2–N#7": 1.04, "Li#2–N#8": 0.61}, "isotopes_in_r²SCAN": [{"change": "¹³C in place of ¹²C at C#1", "wavenumber_cm⁻¹": 593, "shift_cm⁻¹": -0.6}], "by_method_cm⁻¹": {"r²SCAN": 594, "HSE06": 593, "PBEsol": 581, "RPBE": 589}, "methods'_range_as_%_of_their_mean": 2.1}], "light_atoms_in_r²SCAN": [{"atom": "C#1", "neighbours_Å": {"Al#4": 1.892, "Al#3": 1.892, "Al#5": 1.893, "Li#2": 2.183}, "principal_axes": [{"axis": "-0.91 0.42 0.00", "force_constant_eV/Å²": 26.4, "own_wavenumber_cm⁻¹": 774, "quartiles_cm⁻¹": [790, 880, 880]}, {"axis": "0.42 0.91 0.00", "force_constant_eV/Å²": 26.3, "own_wavenumber_cm⁻¹": 771, "quartiles_cm⁻¹": [760, 870, 880]}, {"axis": "0.00 0.00 1.00", "force_constant_eV/Å²": 10.1, "own_wavenumber_cm⁻¹": 477, "quartiles_cm⁻¹": [340, 460, 540]}]}, {"atom": "Li#2", "neighbours_Å": {"N#6": 1.993, "N#7": 1.995, "N#8": 1.997, "C#1": 2.183}, "principal_axes": [{"axis": "0.59 -0.81 0.00", "force_constant_eV/Å²": 6.27, "own_wavenumber_cm⁻¹": 493, "quartiles_cm⁻¹": [420, 520, 540]}, {"axis": "-0.81 -0.59 -0.01", "force_constant_eV/Å²": 6.09, "own_wavenumber_cm⁻¹": 486, "quartiles_cm⁻¹": [430, 510, 540]}, {"axis": "-0.01 0.00 1.00", "force_constant_eV/Å²": 4.2, "own_wavenumber_cm⁻¹": 404, "quartiles_cm⁻¹": [330, 410, 430]}]}], "bonds_by_method_Å": {"mean from C#1 to Al#4, Al#3 and Al#5": {"r²SCAN": 1.892, "HSE06": 1.893, "PBEsol": 1.893, "RPBE": 1.891}, "mean from Li#2 to N#6, N#7 and N#8": {"r²SCAN": 1.995, "HSE06": 1.993, "PBEsol": 1.983, "RPBE": 1.977}}, "host_crystal": {"primitive_cell_Å": ["3.1071 0.0000 0.0000", "-1.5536 2.6908 0.0000", "0.0000 0.0000 4.9789"], "supercell_matrices": {"72 sites": [[-3, -1, -1], [3, 1, -1], [0, -3, 1]]}}, "run_times": ["r²SCAN relaxation, force constants and local modes, in VASP, in the small cell (72 atoms): 4,894 s on 16 vCPUs (AMD EPYC).", "HSE06 relaxation and displacements, in VASP, in the small cell (72 atoms): 514 s on 32 vCPUs (AMD EPYC).", "PBEsol relaxation and displacements, in VASP, in the small cell (72 atoms): 191 s on 16 vCPUs (AMD EPYC).", "RPBE relaxation and displacements, in VASP, in the small cell (72 atoms): 200 s on 16 vCPUs (AMD EPYC).", "r²SCAN single point at another spin, in VASP, in the small cell (72 atoms): 132 s on 16 vCPUs (Intel Xeon)."]}